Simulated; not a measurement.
{"formula": "Ra5TeS4", "space_group": "C2/m", "property": "orbital make-up of the electronic states", "method": {"name": "r²SCAN+rVV10, with Löwdin's projections of the states", "program": "our DFT code", "known_error": "In our tests on 61 crystals, our DFT code and VASP agreed within 0.05 eV on a centre and 1 point on a share nine times in ten, but another choice of orbitals often changes a share by 10 to 60% of itself, and typically moves a centre by 0.1 eV, or by 0.3 for an early metal's d and 0.7 for a metal's p."}, "notes": ["Our DFT code projects the states on free atoms' orbitals, made orthogonal by Löwdin's method, and our own script averages over energy, so counts and shares are approximate.", "A shell's centre is the mean energy of the middle 80% of its filled states, over all its element's atoms, and its marks are the means around their 10% and 90% points. Its count includes its share of the bonds, so a formally empty shell has one too.", "Energies are from the valence-band top, and states are counted down to −17 eV. A shell may have gaps between its marks, so its centre is a mean and needn't be a level. Weight in a distant band can pull a mark far out, and the centre too.", "The shares of the highest filled and the lowest empty state are means over any states that are degenerate with them. Those within 0.3 eV can differ, since a flatter band nearby can outweigh that state.", "The rest of the states lies in shells that aren't named, such as most elements' outer s, or in no orbital, as between the atoms. Most metals' empty p shells aren't projected on, so their neighbours' counts and shares take in part of that weight.", "The empty d shell of Ra is projected on for the shares, and not for the counts.", "The d shell of Ra is wide enough to take in part of the neighbours' states, so its weight in the filled states can be too high.", "These states are calculated without spin–orbit coupling, which would split Te 5p.", "The remaining notes are on the crystal's structure and ground state.", "Nearly all the compounds of Ra from which the hull is built are copies of like elements' compounds, so a missing competing phase is likelier than usual.", "The gap in r²SCAN+rVV10 is typically 20 to 30% too narrow, by our tests.", "With spin–orbit coupling a gap in r²SCAN+rVV10 is usually too narrow, so it needn't be nearer the real one than the gap without."], "structure": {"cell": {"a": 15.722, "b": 4.739, "c": 11.642, "beta": 119.46}, "sites": [["Ra", "2a", 0, 0, 0], ["Ra", "4i", 0.2046, 0, 0.8124], ["Ra", "4i", 0.3911, 0, 0.6099], ["Te", "2c", 0, 0, 0.5], ["S", "4i", 0.2023, 0, 0.2936], ["S", "4i", 0.4033, 0, 0.1001]], "relaxed_in": "r²SCAN+rVV10", "starting_structure": "a guess, made by putting other elements into another crystal's structure, with its cell estimated from like compounds, by learned potentials and a fit to DFT's volumes"}, "values": {"filled_shells": {"Te 5s": {"electrons_per_atom": 1.9, "centre_eV": -9.09, "lower_mark_eV": -11.1, "upper_mark_eV": -8.6}, "Te 5p": {"electrons_per_atom": 5.4, "centre_eV": -0.65, "lower_mark_eV": -1.8, "upper_mark_eV": -0.2}, "S 3p": {"electrons_per_atom": 5.5, "centre_eV": -1.09, "lower_mark_eV": -1.8, "upper_mark_eV": -0.6}}, "shares_within_0.3_eV_of_the_valence_band_top_percent": {"Te 5p": 64, "S 3p": 21, "Ra 6d": 10, "the rest": 4}, "shares_within_0.3_eV_of_the_conduction_band_bottom_percent": {"Ra 6d": 96, "S 3p": 1, "the rest": 2}, "shares_of_the_highest_filled_state_percent": {"Te 5p": 72, "S 3p": 18, "Ra 6d": 7, "the rest": 3}, "shares_of_the_lowest_empty_state_percent": {"Ra 6d": 98, "the rest": 2}}, "ground_state": {"method": "r²SCAN+rVV10", "program": "our DFT code", "energy_above_hull_meV_per_atom": 26, "magnetic_order": "none"}, "run_times": {"this_property": ["Our DFT code, r²SCAN+rVV10 single point with density of states, 2 runs (10 atoms, 6×6×6 k-mesh, 13×13×13 k-mesh for the density of states): 3.2 min each on 16 vCPUs (Intel Xeon).", "Of these, the runs added for the analysis of the shells (methods run: r²SCAN+rVV10) used 51 vCPU-minutes.", "Of these, the runs added for the analysis of the band edges (methods run: r²SCAN+rVV10) used 52 vCPU-minutes.", "A calculation may also rest on runs that weren't added for it."]}}